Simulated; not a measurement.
{"formula": "ScPd3Ge2", "space_group": "C2/m", "property": "orbital make-up of the electronic states", "method": {"name": "r²SCAN, with Löwdin's projections of the states", "program": "our DFT code", "known_error": "In our tests on 61 crystals, our DFT code and VASP agreed within 0.05 eV on a centre and 1 point on a share nine times in ten, but another choice of orbitals often changes a share by 10 to 60% of itself, and typically moves a centre by 0.1 eV, or by 0.3 for an early metal's d and 0.7 for a metal's p."}, "notes": ["Our DFT code projects the states on free atoms' orbitals, made orthogonal by Löwdin's method, and our own script averages over energy, so counts and shares are approximate.", "A shell's centre is the mean energy of the middle 80% of its filled states, over all its element's atoms, and its marks are the means around their 10% and 90% points. Its count includes its share of the bonds, so a formally empty shell has one too.", "Energies are from the Fermi level, and states are counted down to −12 eV, or −17 for Sc 3d, Ge 4s and Ge 4p. A shell may have gaps between its marks, so its centre is a mean and needn't be a level. Weight in a distant band can pull a mark far out, and the centre too.", "Densities of states are of both spins, and are converged to about 5%, except beside narrow peaks and in dips. Those at the Fermi level are averaged over about 0.1 eV, so beside a steep edge they take in its tail.", "The rest of the states lies in shells that aren't named, such as most elements' outer s, or in no orbital, as between the atoms. Most metals' empty p shells aren't projected on, so their neighbours' counts and shares take in part of that weight.", "The d shell of Sc is wide enough to take in part of the neighbours' states, so its weight in the filled states and at the Fermi level can be too high."], "structure": {"cell": {"a": 16.791, "b": 3.911, "c": 9.68, "beta": 108.44}, "sites": [["Sc", "2a", 0, 0, 0], ["Sc", "4i", 0.1461, 0, 0.6896], ["Pd", "2d", 0, 0.5, 0.5], ["Pd", "4i", 0.0382, 0, 0.3236], ["Pd", "4i", 0.2171, 0, 0.3906], ["Pd", "4i", 0.316, 0, 0.0396], ["Pd", "4i", 0.3898, 0, 0.8157], ["Ge", "4i", 0.1953, 0, 0.1308], ["Ge", "4i", 0.3625, 0, 0.5402], ["Ge", "4i", 0.455, 0, 0.2113]], "relaxed_in": "r²SCAN", "starting_structure": "a guess, made by putting other elements into a known structure and scaling its cell"}, "values": {"filled_shells": {"Sc 3d": {"electrons_per_atom": 1.7, "centre_eV": -2.09, "lower_mark_eV": -6.0, "upper_mark_eV": -0.2}, "Pd 4d": {"electrons_per_atom": 9.3, "centre_eV": -3.67, "lower_mark_eV": -5.5, "upper_mark_eV": -1.9}, "Ge 4s": {"electrons_per_atom": 1.4, "centre_eV": -9.25, "lower_mark_eV": -10.7, "upper_mark_eV": -2.8}, "Ge 4p": {"electrons_per_atom": 2.9, "centre_eV": -3.67, "lower_mark_eV": -6.0, "upper_mark_eV": -0.7}}, "states_at_the_fermi_level_per_eV_per_atom": 0.51, "mean_states_per_eV_per_atom_in_ranges_from_the_fermi_level": {"−1.5 to 0 eV": 0.47, "−0.3 to 0 eV": 0.43, "0 to 0.3 eV": 0.44, "0 to 1.5 eV": 0.46}, "shares_at_the_fermi_level_percent": {"Ge 4p": 31, "Pd 4d": 30, "Sc 3d": 28, "Ge 4s": 3, "the rest": 7}, "states_at_the_fermi_level_per_eV_per_atom_of_its_element": {"Sc 3d": 0.87, "Pd 4d": 0.31, "Ge 4s": 0.04, "Ge 4p": 0.48}}, "ground_state": {"method": "r²SCAN", "program": "our DFT code", "energy_above_hull_meV_per_atom": 61, "magnetic_order": "none"}, "notes_on_the_results": {"notes": ["Within 1.5 eV of the Fermi level the density of states, per eV and atom and averaged over about 0.1 eV, is highest (0.56) at +1.45 eV. Within 1.5 eV of the Fermi level it is lowest (0.36) at −0.25 eV."]}, "run_times": {"this_property": ["Our DFT code, r²SCAN single point with density of states (18 atoms, 324 k-points, 2,023-point k-mesh for the density of states): 5.1 min on 16 vCPUs (Intel Xeon)."]}}